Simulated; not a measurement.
{"formula": "Ag3(PO4)2", "space_group": "P2_1/c", "property": "band gap", "method": {"name": "HSE06, without phonons or spin–orbit coupling", "program": "dft", "known_error": "We have no test on such magnets, and in our tests on 44 magnetic insulators of 3d metals HSE06 missed the measured gap by 0.7 eV on average."}, "notes": ["Whether the gap is direct is judged in the zone of the magnetic cell, which is twice as large as the crystal's primitive cell and folds its bands.", "The remaining notes are on the crystal's structure and ground state.", "r²SCAN can choose the wrong magnetic order, or give one to a crystal that really has none."], "structure": {"cell": {"a": 5.083, "b": 9.978, "c": 8.27, "beta": 125.44}, "sites": [["Ag", "2a", 0, 0, 0], ["Ag", "4e", 0.2066, 0.1259, 0.6553], ["P", "4e", 0.3386, 0.6773, 0.3435], ["O", "4e", 0.0954, 0.5831, 0.1691], ["O", "4e", 0.2257, 0.6798, 0.8095], ["O", "4e", 0.3249, 0.1725, 0.1241], ["O", "4e", 0.3813, 0.6154, 0.5307]], "relaxed_in": "r²SCAN", "starting_structure": "a guess, made by putting other elements into another crystal's structure, and relaxing or resizing it with learned potentials"}, "values": {"band_gap_eV": 1.54, "gap_type": "indirect", "least_direct_gap_eV": 1.58, "sizes_of_the_largest_moments_within_atomic_spheres_μB": {"Ag": 0.54, "O": 0.14}}, "ground_state": {"method": "r²SCAN", "program": "dft", "energy_above_hull_meV_per_atom": 21, "band_gap_eV": 0.23, "magnetic_order": "antiferromagnetic"}, "run_times": {"this_property": ["HSE06 single point with band energies, 2 runs (52 atoms, 12 k-points, spin-polarised): 1.9 min (bands at 5 k-points) and 3.0 min (bands at 7 k-points) on 32 vCPUs (AMD EPYC)."]}}